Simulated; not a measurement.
{"title": "Ordered monolayers of R–PO(OH)₂ (R = butyl) on bare RuO₂(110)", "method": "Plane-wave PAW DFT in VASP 6.6.1, at 0 K with no vibrations. rev-vdW-DF2 relaxed the structures, and r²SCAN+rVV10, optB88-vdW and BEEF-vdW are single points on those. The three vdW-DFs use VASP's recommended PAW datasets at 500 eV, and r²SCAN+rVV10 harder ones at 600 eV. The single points have real-space projectors, a dipole correction and on a metal a finer mesh of k-points than the relaxations. Smearing is Gaussian, of 0.15 eV on a metal and otherwise 0.03, and energies are extrapolated to none. At each density, rigid molecules with extended chains were packed from random starts, the learned potential PET-MAD-S with D3 relaxed and varied the best of those, and DFT relaxed the lowest few. The free molecule is the lowest of up to four conformers, with its chain extended. A second search on the potential began from the lowest arrangements of the heads and their protons that it had found with ethyl tails.", "known_errors": "This kind of calculation missed our marks against measured monolayers, each of which was compared at its measured density, or else at the one with the lowest energy per molecule. For 33 layers the change of work function was off by 0.5 to 0.6 eV (69 to 87%, by the functional), mostly too negative, which is about as poor as guessing one value. Only 8 of those were measured from a clean face, and there rev-vdW-DF2 was off by 0.4 eV (56%). The tilts of 22 were off by 23° (109%), mostly too large. The thicknesses of 13 were off by 18%, and the densities of 18 by 19%, both mostly too small. The energies are unchecked. A second, harder search of 55 random layers found a packing over 0.1 eV lower for 3 of them, by up to 0.3 eV (16%). It moved their changes of work function, which depend strongly on the packing, by about 0.14 eV (12%) on average, and by up to 1.6 eV. Finer k-points moved 16 layers' energies by at most 0.02 eV (0.3% on average). The layer is a perfect crystal with at most three molecules in its cell, on a flat face. So small a cell can space the heads unevenly, which overstates a layer's crowding. A real layer has disordered chains, domains and pinholes, and may rebuild the face, as thiolates do on Cu, Ag and Au by binding adatoms. The search started from the stated form of the head, with acidic protons free to move, so another form may be lower. No barrier to forming the layer, or to its falling apart, was calculated. The energies leave out the entropy that a gas loses on binding, and any solvent, so they don't by themselves say which density forms. ", "face": {"name": "bare RuO₂(110)", "made": "The slab was cut from the bulk crystal, with 3 trilayers. The lowest is held at the bulk's places. It keeps the lattice constants of r²SCAN+rVV10, and was relaxed again in each layer's own cell.", "caveat": "This slab's lowest state is magnetic in r²SCAN+rVV10, and more weakly so in RPBE, which wasn't checked against a measurement. The values here are with no spin."}, "molecule": {"formula": "C₄H₁₁O₃P", "smiles": "OP(=O)(O)CCCC", "R": "butyl"}, "equation": "R–PO(OH)₂ → RPO₃H* + H*", "notation": "* marks what is on the face, and a negative energy is downhill from the clean face and the gas. The H* is on one of the face's anions. A tilt is from the face's normal, and the thickness runs from the clean face's highest atom to each molecule's highest, both other than H, and is averaged over the cell's molecules. The change of work function is that of the vacuum level over the face, against that under the slab.", "layers": [{"molecules_per_nm²": 5.1, "area_per_molecule_Å²": 19.6, "molecules_in_the_cell": 2, "k_points": "7×7", "energy_of_the_equation_per_molecule_eV": {"rev-vdW-DF2": -2.67, "r²SCAN+rVV10": -2.9, "optB88-vdW": -2.94, "BEEF-vdW": -2.01}, "energy_per_area_in_rev-vdW-DF2_eV_per_nm²": -13.6, "change_of_work_function_eV": {"rev-vdW-DF2": -0.58, "r²SCAN+rVV10": -0.43, "optB88-vdW": -0.55, "BEEF-vdW": -0.47}, "work_function_of_the_clean_slab_eV": {"rev-vdW-DF2": 5.68, "r²SCAN+rVV10": 5.61, "optB88-vdW": 5.75, "BEEF-vdW": 5.78}, "tilt_of_each_tail_degrees": [26, 21], "thickness_Å": 7.4, "gauche_bonds_within_the_cell's_tails": 0, "each_molecule's_bonds_to_the_face_Å": ["none", "O–Ru 2.00, O–Ru 2.08"], "packings_relaxed_with_the_potential": 479, "DFT's_other_packings_above_it_eV_per_molecule": [0.02, 0.04], "doubts": ["Some of these results are doubtful; see the notes after them."], "notes_on_the_results": {"doubts": ["Not every molecule has a bond to the face, going by distances.", "A proton has passed between the cell's heads, which hold 0 and 2 acidic H, so the equation gives only their average form.", "A run with spin in rev-vdW-DF2, on the relaxations' k-points, kept 1.0 μB a cell, which the values leave out."]}}, {"molecules_per_nm²": 3.4, "area_per_molecule_Å²": 29.4, "molecules_in_the_cell": 2, "k_points": "5×6", "energy_of_the_equation_per_molecule_eV": {"rev-vdW-DF2": -3.29, "r²SCAN+rVV10": -3.57, "optB88-vdW": -3.56, "BEEF-vdW": -2.6}, "energy_per_area_in_rev-vdW-DF2_eV_per_nm²": -11.2, "change_of_work_function_eV": {"rev-vdW-DF2": -0.63, "r²SCAN+rVV10": -0.48, "optB88-vdW": -0.61, "BEEF-vdW": -0.52}, "work_function_of_the_clean_slab_eV": {"rev-vdW-DF2": 5.68, "r²SCAN+rVV10": 5.62, "optB88-vdW": 5.76, "BEEF-vdW": 5.79}, "tilt_of_each_tail_degrees": [63, 56], "thickness_Å": 5.1, "gauche_bonds_within_the_cell's_tails": 0, "each_molecule's_bonds_to_the_face_Å": ["O–Ru 2.02", "O–Ru 2.04, O–Ru 2.09"], "packings_relaxed_with_the_potential": 479, "DFT's_other_packings_above_it_eV_per_molecule": [0.02, 0.12], "doubts": ["Some of these results are doubtful; see the notes after them."], "notes_on_the_results": {"doubts": ["A proton has passed between the cell's heads, which hold 0 and 2 acidic H, so the equation gives only their average form.", "A run with spin in rev-vdW-DF2, on the relaxations' k-points, kept 1.2 μB a cell, which the values leave out."]}}, {"molecules_per_nm²": 2.55, "area_per_molecule_Å²": 39.2, "molecules_in_the_cell": 1, "k_points": "7×7", "energy_of_the_equation_per_molecule_eV": {"rev-vdW-DF2": -3.84, "r²SCAN+rVV10": -4.15, "optB88-vdW": -4.12, "BEEF-vdW": -3.09}, "energy_per_area_in_rev-vdW-DF2_eV_per_nm²": -9.8, "change_of_work_function_eV": {"rev-vdW-DF2": -0.76, "r²SCAN+rVV10": -0.65, "optB88-vdW": -0.74, "BEEF-vdW": -0.65}, "work_function_of_the_clean_slab_eV": {"rev-vdW-DF2": 5.68, "r²SCAN+rVV10": 5.61, "optB88-vdW": 5.75, "BEEF-vdW": 5.78}, "tilt_of_each_tail_degrees": [89], "thickness_Å": 3.3, "gauche_bonds_within_the_cell's_tails": 0, "each_molecule's_bonds_to_the_face_Å": ["O–Ru 2.05, O–Ru 2.13"], "packings_relaxed_with_the_potential": 239, "DFT's_other_packings_above_it_eV_per_molecule": [0.12, 0.19], "doubts": ["Some of these results are doubtful; see the notes after them."], "notes_on_the_results": {"doubts": ["A run with spin in rev-vdW-DF2, on the relaxations' k-points, kept 1.2 μB a cell, which the values leave out."]}}], "between_the_densities": {"molecules_per_nm²_with_the_lowest_energy_per_molecule": {"rev-vdW-DF2": 2.55, "r²SCAN+rVV10": 2.55, "optB88-vdW": 2.55, "BEEF-vdW": 2.55}, "one_density_is_within_0.05_eV_of_the_lowest_in_every_method": true, "energy_of_each_added_molecule_eV": {"from 2.55 to 3.40 per nm²": {"rev-vdW-DF2": -1.6, "r²SCAN+rVV10": -1.8, "optB88-vdW": -1.9, "BEEF-vdW": -1.1}, "from 3.40 to 5.10 per nm²": {"rev-vdW-DF2": -1.4, "r²SCAN+rVV10": -1.5, "optB88-vdW": -1.7, "BEEF-vdW": -0.8}}, "note": "An added molecule's energy is a small difference between two layers, which magnifies their errors several times."}, "structure_of_one_layer": {"molecules_per_nm²": 3.4, "cell_Å": [[-1.595, 8.712, 0.0], [-6.114, -3.485, 0.0], [0.0, 0.0, 36.0]], "atoms_Å": ["O -5.14 3.48 1.00 held", "Ru -0.80 4.36 2.23 held", "Ru -3.85 2.61 2.23 held", "O -4.94 1.02 2.23 held", "O -2.77 4.21 2.23 held", "O -5.14 3.48 3.46 held", "O -3.36 6.10 4.15", "Ru -5.14 3.49 5.40", "Ru -5.62 0.00 5.38", "O -3.16 3.63 5.39", "O -4.54 1.61 5.39", "O -3.37 6.11 6.63", "O -5.14 3.51 7.33", "Ru -3.32 6.10 8.56", "Ru -3.87 2.59 8.54", "O -4.95 1.03 8.54", "O -2.78 4.19 8.52", "O -5.12 3.47 9.83", "O -2.57 1.74 1.00 held", "Ru -4.34 -0.87 2.23 held", "Ru -1.28 0.87 2.23 held", "O -2.37 -0.73 2.23 held", "O -6.32 -1.02 2.23 held", "O -2.57 1.74 3.46 held", "O -0.79 4.36 4.15", "Ru -2.57 1.75 5.40", "Ru -3.05 -1.74 5.38", "O -0.60 1.89 5.39", "O -1.97 -0.14 5.40", "O -0.79 4.35 6.62", "O -2.56 1.73 7.33", "Ru -0.81 4.38 8.55", "Ru -1.26 0.87 8.59", "O -2.35 -0.74 8.58", "O -6.30 -0.98 8.60", "O -2.58 1.75 9.81", "O 0.00 -0.00 1.00 held", "Ru -3.37 6.10 2.23 held", "Ru -6.42 4.36 2.23 held", "O -1.39 6.24 2.23 held", "O -5.34 5.95 2.23 held", "O 0.00 -0.00 3.46 held", "O -4.34 -0.87 4.14", "Ru 0.00 0.01 5.41", "Ru -2.08 5.23 5.38", "O -5.73 5.37 5.39", "O -7.11 3.35 5.40", "O -4.34 -0.88 6.63", "O 0.02 0.03 7.36", "Ru -4.33 -0.85 8.55", "Ru -6.42 4.40 8.60", "O -1.37 6.27 8.51", "O -5.30 5.98 8.64", "O 0.01 0.03 9.78", "O 1.83 2.84 10.56", "P 1.51 2.11 11.86", "O 0.11 1.40 11.88", "O 2.59 1.01 12.14", "C 1.51 3.31 13.18", "C 2.92 3.85 13.47", "C 2.89 5.03 14.46", "C 4.29 5.49 14.83", "H 3.40 0.99 11.49", "H 1.07 2.84 14.08", "H 0.84 4.12 12.85", "H 3.40 4.19 12.53", "H 3.55 3.04 13.88", "H 2.33 4.73 15.36", "H 2.33 5.86 13.99", "H 4.26 6.37 15.50", "H 4.85 4.70 15.35", "H 4.85 5.76 13.92", "O -0.93 4.52 10.59", "P -2.25 4.82 11.35", "O -3.09 5.98 10.63", "O -3.13 3.58 11.54", "C -1.85 5.44 12.99", "C -0.94 6.66 13.14", "C -0.68 6.93 14.63", "C 0.21 8.15 14.90", "H -2.53 2.31 10.66", "H -1.41 4.57 13.51", "H -2.82 5.62 13.48", "H -1.40 7.54 12.67", "H 0.02 6.49 12.61", "H -0.21 6.03 15.08", "H -1.65 7.06 15.14", "H 0.41 8.26 15.97", "H 1.17 8.06 14.37", "H -0.28 9.07 14.54", "H -4.64 3.70 10.68", "H 0.03 0.73 11.08"]}, "run_times": ["rev-vdW-DF2 relaxation of a molecule in VASP, with the learned potential PET-MAD-S choosing the steps, 4 runs (19 atoms): 325 to 1,616 s each on 32 vCPUs (AMD EPYC).", "single points of a molecule in VASP, in rev-vdW-DF2, optB88-vdW, BEEF-vdW (19 atoms): 177 s on 32 vCPUs (Intel Xeon).", "single points of a molecule in VASP, in r²SCAN+rVV10 (19 atoms): 283 s on 32 vCPUs (AMD EPYC).", "search over packings with the learned potential PET-MAD-S and D3, 20 runs (62 to 92 atoms): 573 to 1,429 s each on 32 vCPUs (AMD EPYC, Intel Xeon).", "rev-vdW-DF2 relaxation in VASP, with the learned potential PET-MAD-S choosing the steps, 13 runs (54 to 92 atoms): 1,786 to 5,399 s each on 32 vCPUs (AMD EPYC, Intel Xeon).", "rev-vdW-DF2 relaxation in VASP, with the learned potential PET-MAD-S choosing the steps, 4 runs (36 atoms): 1,250 to 4,682 s each on 16 vCPUs (AMD EPYC, Intel Xeon).", "single points in VASP, in rev-vdW-DF2, optB88-vdW, BEEF-vdW, 7 runs (54 to 92 atoms): 2,111 to 4,483 s each on 32 vCPUs (AMD EPYC, Intel Xeon).", "single points in VASP, in r²SCAN+rVV10, 5 runs (36 to 92 atoms): 2,067 to 6,142 s each on 32 vCPUs (AMD EPYC, Intel Xeon).", "single points in VASP, in rev-vdW-DF2, with spin, 3 runs (55 to 92 atoms): 966 to 2,085 s each on 32 vCPUs (AMD EPYC).", "single points in VASP, in rev-vdW-DF2, optB88-vdW, BEEF-vdW, 2 runs (36 atoms): 2,293 to 3,758 s each on 16 vCPUs (AMD EPYC).", "search over packings with the learned potential PET-MAD-S and D3, 10 runs (49 to 55 atoms): 256 to 626 s each on 16 vCPUs (AMD EPYC)."]}